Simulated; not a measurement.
{"what": "One Ar atom of 25 eV hits fluorinated monoclinic HfO₂(-111), with 18.3 F per nm², along the normal, as an ion from a plasma would", "aimed_at": "point 2 of an evenly scattered sequence", "series": "Other records change one of the energy, the projectile, the angle, the aim and the surface.", "method": "Born–Oppenheimer dynamics on r²SCAN forces from plane-wave PAW DFT in VASP, at a cutoff of 400 eV, with the PAW files F_GW_new, Hf_sv_GW, O_GW_new and Ar_GW, the Γ point, Gaussian smearing of 0.08 eV and no dipole correction. Our script moved the atoms by velocity Verlet, with a varying time step. The slab was relaxed in r²SCAN, to forces of 0.04 eV/Å, and starts at rest, with no thermal or zero-point motion. The Ar arrives as a neutral atom with 25 eV far from the surface, and stands for an ion that has been neutralised on its way in. The atoms at the slab's back are on weak springs, with friction and a mass of at least 16 daltons, so that they take up the shock as a deep solid would. Atoms over 4.6 Å to the side of the first contact have a weaker friction, which takes up what would have spread sideways, unless the projectile has touched them or they're off their sites. Spin-polarised states are tried as atoms come loose. They're also tried every 70 steps while a bond is broken. If a trial's state is lower, and the atom or group that gains the moment is loose, that gets the difference back as motion, having been pulled back by too high a state. Otherwise the difference is lost. Whatever comes clear of the slab is taken out of the cell, and its energy is corrected for the rest of its way by calculating it and the slab apart. The run ends 60 fs after the last atom had 1 eV or was on its way out, or at a limit of time or steps. It goes on for up to 510 fs after the hardest collision while a halogen, or a projectile heavier than He, is driven in and most of the energy is potential, since it may then rebound. This one first stopped at 321 fs, and was continued in case a displaced atom had been slow only at its turning point. If a bond has changed, an atom other than H is over 2 Å from its place, or the slab has gained or lost an atom, it's then relaxed with its back held, which is a sudden quench.", "surface": "The slab was cut from the bulk crystal, with 3 trilayers, of which the lowest is held. Some of the top layer's O were each exchanged for two F, at places that were sought with the learned potential PET-MAD and ranked in r²SCAN+rVV10. That layer is an oxyfluoride, with about a quarter of the F below the surface. Its back has the same ending, which is held too. The cell is Hf₃₆O₄₈F₄₈, over 131 Å², and 10.8 Å thick. Here only 45 atoms count as its back, and the rest are free.", "known_errors": "This is one trajectory, and no yield or mean. The first collision changes smoothly with the aim and the energy, but what leaves and what damage stays can change wholly with a shift of a few tenths of an Å, as a real surface's vibrations would bring. The surface is undamaged, where one under a plasma is soon disordered. The electrons stay in their ground state, so an ion's neutralisation energy and any heating of the electrons are left out. Along the part of its path that lies no more than 1 Å outside the slab, Lindhard and Scharff's formula puts the projectile's loss to them at 1.3 eV (5% of its energy), which is only a rough guide for so slow an atom, and ignores the slab's gap, which should lessen it. The usual cells' sizes and frictions were tested with the learned potential NEP89 and a ZBL repulsion, on 780 impacts of Ar at 25 to 75 eV on 13 surfaces, against cells of about 800 to 1,500 atoms, which for the amorphous ones were wider but no deeper. The projectile's fate was the same in 97%, and the energy that it kept differed by a mean 0.4% of the impact's. Where either cell lost an atom off its top, both lost as many in about 70%. The counts of broken bonds differed by 28% of their mean. This sort of impact hasn't been checked against measurements.", "doubts": ["Some of these results are doubtful; see the notes after them."], "depths": "Depths count down from the host's top, which is the highest atom of its own elements in the slab at rest, outside any loose molecule, and are negative above that. Bonds are judged by distance.", "first_atoms_near_the_line_of_flight_in_r²SCAN": [{"atom": "F", "depth_Å": -1.78, "off_the_line_by_Å": 1.88, "bonded_to": "1 Hf", "its_shortest_bond_Å": 1.88, "Bader_charge_e": -0.63}, {"atom": "F", "depth_Å": -1.19, "off_the_line_by_Å": 1.18, "bonded_to": "1 Hf", "its_shortest_bond_Å": 1.89, "Bader_charge_e": -0.65}, {"atom": "F", "depth_Å": -0.96, "off_the_line_by_Å": 1.95, "bonded_to": "2 Hf", "its_shortest_bond_Å": 2.0, "Bader_charge_e": -0.71}, {"atom": "F", "depth_Å": 0.72, "off_the_line_by_Å": 0.77, "bonded_to": "3 Hf", "its_shortest_bond_Å": 2.18, "Bader_charge_e": -0.79}], "outcome_in_r²SCAN": "The Ar is reflected, and keeps 1.07 eV (4.3% of its energy). Nothing else leaves within 534 fs. Once relaxed, atoms of the slab that have moved by over 1 Å: none. The furthest move is 0.69 Å. Bonds between its remaining atoms that are broken: 1 Hf–F. New ones: none. That is only a rearrangement, within 0.2 eV of the untouched slab's energy.", "the_trajectory_in_r²SCAN": {"fs": 534, "steps": 203, "the_projectile's_greatest_depth_Å": -0.73, "its_closest_approaches_Å": {"F": 1.72, "Hf": 2.25, "O": 2.71}, "falls_to_a_lower_electronic_state": ["0.03 eV at 107 fs, of which 0.03 went back into motion"], "what_came_clear": [{"what": "Ar", "through": "the top", "clear_after_fs": 246, "kinetic_energy_far_away_eV": 1.07, "degrees_from_the_normal": 16, "turned_by_degrees": 164, "cost_of_the_rest_of_its_way_when_taken_out_eV": 0.02}], "greatest_kinetic_energy_of_one_of_the_slab's_atoms_eV": {"O": {"in_the_trajectory": 0.98, "from_a_head-on_collision_of_two_free_atoms": 20.42}, "Hf": {"in_the_trajectory": 1.93, "from_a_head-on_collision_of_two_free_atoms": 14.94}, "F": {"in_the_trajectory": 7.62, "from_a_head-on_collision_of_two_free_atoms": 21.84}}, "where_the_energy_is_at_the_end_eV": {"the_motion_of_all_that_left": 1.07, "the_motion_of_all_that_stayed": 5.82, "potential_energy": 5.88, "taken_up_by_friction": 12.74, "lost_in_changes_of_electronic_state": 0.0, "lost_by_the_total's_error": -0.52}, "some_steps": {"columns": ["fs", "the projectile's depth, Å", "its kinetic energy, eV", "its nearest atom, Å", "the slab's kinetic energy, eV", "the potential energy, eV"], "rows": [[1.2, -4.4, 25.01, "F 3.23", 0.0, -0.01], [7.1, -3.75, 24.89, "F 2.73", 0.0, 0.11], [13.1, -3.1, 23.79, "F 2.25", 0.02, 1.17], [19.3, -2.46, 18.79, "F 1.80", 0.71, 5.51], [22.1, -2.2, 15.34, "F 1.72", 2.09, 7.61], [27.0, -1.83, 10.66, "F 1.82", 6.31, 8.05], [37.9, -1.18, 5.4, "F 2.01", 11.07, 8.58], [71.5, -0.8, 0.23, "Hf 2.39", 10.04, 14.84], [130.7, -1.92, 1.15, "F 2.74", 7.88, 15.25], [157.1, -2.49, 1.11, "F 2.63", 8.39, 14.19], [184.1, -3.07, 1.06, "F 2.56", 7.9, 13.99], [237.9, -4.26, 1.09, "F 3.42", 9.03, 11.31], [279.4, null, null, null, 8.22, 11.0], [530.9, null, null, null, 5.93, 5.84]]}}, "the_hardest_collision": {"about": "The step with the greatest force on the projectile, before anything had left. Its potential energy counts from the slab at rest and the projectile far away, and is a single point in each method on r²SCAN's structures.", "fs": 22.1, "depth_Å": -2.2, "nearest_atom": "F", "distance_Å": 1.72, "r²SCAN_force_eV_per_Å": 16.8, "the_projectile's_kinetic_energy_eV": 15.34, "potential_energy_eV": {"r²SCAN": 7.61, "r²SCAN+rVV10": 7.44, "PBEsol": 7.1, "RPBE": 8.27}, "the_methods'_spread": "1.17 eV, which is 5% of the impact's energy"}, "afterwards": {"about": "The slab was relaxed in r²SCAN to forces of 0.06 eV/Å, which can leave a few tenths of an eV of strain. The lasting energy is that of this slab, and of each atom or group that was taken out, relaxed and at rest, over the untouched slab's and the free projectile's. The other methods' are single points on r²SCAN's structures.", "lasting_energy_eV (negative is downhill)": {"r²SCAN": 0.04, "r²SCAN+rVV10": 0.09, "PBEsol": 0.05, "RPBE": -0.17}, "methods_on_its_sign": "too near zero to tell"}, "starting_structure": {"about": "36 atoms at and beneath the first contact, relaxed in r²SCAN. All places are in Cartesian Å, with x and y from the aim, and z from the host's top. The line of flight crosses x = y = 0 at z = 3.78.", "cell": [[11.87, 0.0, 0.0], [-4.945, 11.033, 0.0], [0.0, 0.0, 24.8]], "r²SCAN_gap_on_these_k-points_eV": 5.22, "atoms": ["F -1.70 -0.81 1.78", "F 1.16 -0.20 1.19", "F -0.46 1.90 0.96", "F 2.11 2.40 0.89", "F -4.15 -1.27 0.89", "F -0.28 -2.50 0.64", "F -2.98 0.86 0.33", "F 2.62 -2.82 0.33", "Hf -2.03 -1.33 0.00", "Hf 4.23 2.35 0.00", "O 3.40 0.52 -0.09", "O -2.87 -3.16 -0.09", "O -2.21 4.19 -0.09", "Hf 1.31 0.96 -0.29", "Hf -1.79 2.32 -0.48", "Hf 3.82 -1.36 -0.48", "F -0.73 0.26 -0.72", "Hf 0.86 -2.87 -0.98", "Hf 1.52 4.49 -0.98", "Hf -4.74 0.81 -0.98", "F 0.21 2.77 -1.08", "F -0.45 -4.58 -1.09", "O 1.75 -1.01 -1.21", "O -3.86 2.67 -1.21", "O -3.60 -0.93 -1.43", "O 2.67 2.75 -1.43", "O -0.89 -2.08 -1.71", "O -1.79 1.91 -2.42", "O 3.82 -1.77 -2.42", "O 1.02 0.95 -2.73", "O 1.15 -2.78 -3.07", "Hf 2.12 -0.83 -3.35", "Hf -0.91 -2.32 -3.77", "O -2.01 -0.53 -3.78", "Hf -0.72 1.02 -3.97", "O 0.38 -0.76 -4.59"]}, "notes_on_the_results": {"doubts": ["The total energy rose by up to 0.52 eV (2% of the impact's energy)."]}, "run_times": ["r²SCAN relaxation in VASP (132 atoms): 1,731 s on 32 vCPUs (AMD EPYC).", "single points of a free atom or molecule in VASP, in several spin states (r²SCAN) (1 atoms): 32 s on 16 vCPUs (AMD EPYC).", "a leg of a r²SCAN trajectory in VASP, 9 runs (133 atoms): 2,471 to 7,680 s each on 32 vCPUs (AMD EPYC, Intel Xeon).", "r²SCAN relaxation in VASP, after an impact, 2 runs (132 atoms): 4,454 to 6,188 s each on 32 vCPUs (AMD EPYC, Intel Xeon).", "single points in VASP (r²SCAN, r²SCAN+rVV10, PBEsol, RPBE), 3 runs (132 to 133 atoms): 383 to 621 s each on 32 vCPUs (AMD EPYC).", "single points of a free atom or molecule in VASP, in several spin states (r²SCAN, r²SCAN+rVV10, PBEsol, RPBE) (1 atoms): 54 s on 16 vCPUs (AMD EPYC).", "r²SCAN single point in VASP, with Bader's charges by critic2 (132 atoms): 262 s on 32 vCPUs (AMD EPYC)."]}